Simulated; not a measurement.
{"formula": "Y4Ru3Rh", "space_group": "P4/mmm", "property": "Bader charges", "method": {"name": "r²SCAN, with Bader's analysis of the density", "program": "our DFT code", "known_error": "In our tests on over 100 crystals, our DFT code's and VASP's mean charges of an element differed by 0.01 e in the median, and by about 0.3 e at most, in perchlorates, where our DFT code's match a calculation with all the electrons."}, "notes": ["Sites are numbered by element in the order of the structure's list, and are given only where an element's atoms differ by 0.05 e or more.", "A Bader charge is not an oxidation state: in a salt it's usually smaller, and in an alloy it also counts how the atoms share the space.", "Our own script averages the atoms' charges, and gives any maximum of the density on a bond between two like atoms of a non-metal or metalloid to those atoms.", "Electrons between the atoms, as in an electride, count as an atom's unless the density has a maximum there."], "structure": {"cell": {"a": 4.804, "c": 6.788}, "sites": [["Y", "4i", 0, 0.5, 0.2484], ["Ru", "1a", 0, 0, 0], ["Ru", "1b", 0, 0, 0.5], ["Ru", "1c", 0.5, 0.5, 0], ["Rh", "1d", 0.5, 0.5, 0.5]], "relaxed_in": "r²SCAN", "starting_structure": "a guess, made by putting other elements into another crystal's structure, and relaxing or resizing it with learned potentials"}, "values": {"mean_charges_e": {"Y": 1.53, "Ru": -1.52, "Rh": -1.54}, "charges_of_unlike_sites_e": {"Ru1": -1.55, "Ru2": -1.49, "Ru3": -1.54}, "mean_basin_volumes_Å3": {"Y": 14.3, "Ru": 24.9, "Rh": 24.7}}, "ground_state": {"method": "r²SCAN", "program": "our DFT code", "energy_above_hull_meV_per_atom": 20, "magnetic_order": "none"}, "run_times": {"this_property": ["Our DFT code, r²SCAN single point with Bader charges (8 atoms, 500 k-points): 18 s on 4 vCPUs (AMD EPYC)."]}}